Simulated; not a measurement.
{"series": "Ordered monolayers: R = dodecyl; diamond(111), with one H on each top C atom; 3.65 molecules per nm²", "what_changes": "the head", "about": "These values are gathered from the members' own records, and the series may have further members that aren't given here. A pair of members is compared in the methods that have both. The methods disagree on it if two put it in opposite orders, each by more than any stated margin, and it's otherwise too close to tell if one is within that margin. Signs are counted likewise. A percentage is null where the mean size is within the margin. Agreement between methods doesn't show that they're right.", "quantities": [{"quantity": "the energy of the equation, per molecule, in eV", "methods_and_checks": ["Plane-wave PAW DFT in VASP 6.6.1, at 0 K with no vibrations. rev-vdW-DF2 relaxed the structures, and r²SCAN+rVV10, optB88-vdW and BEEF-vdW are single points on those. These calculations missed our marks against measured monolayers, as their changes of work function are off by 69 to 87%, mostly too negative, and their energies are unchecked. A second, harder search of 55 random layers found a packing over 0.1 eV lower for 3 of them, by up to 0.3 eV (16%). It moved their changes of work function, which depend strongly on the packing, by about 0.14 eV (12%) on average, and by up to 1.6 eV."], "members": [{"member": "C–H* + R–CH=CH₂ → C–CH₂CH₂R*", "rev-vdW-DF2": -1.21, "r²SCAN+rVV10": -1.29, "optB88-vdW": -1.61, "BEEF-vdW": -0.65}, {"member": "C–H* + R–C≡CH → C–CH=CHR*", "rev-vdW-DF2": -2.13, "r²SCAN+rVV10": -2.19, "optB88-vdW": -2.5, "BEEF-vdW": -1.66}], "agreement": {"margin": 0.1, "all methods": {"on_each_member's_sign": {"agree": 2, "disagree": 0}, "on_each_pair's_order": {"agree": 1, "disagree": 0}}, "r²SCAN+rVV10 against rev-vdW-DF2": {"on_each_member's_sign": {"agree": 2, "disagree": 0}, "on_each_pair's_order": {"agree": 1, "disagree": 0}, "mean_difference": -0.07, "mean_absolute_difference_as_percent_of_the_mean_size": 4.2, "mean_absolute_difference_in_changes_between_members_as_percent_of_their_mean_size": 2.2}, "optB88-vdW against rev-vdW-DF2": {"on_each_member's_sign": {"agree": 2, "disagree": 0}, "on_each_pair's_order": {"agree": 1, "disagree": 0}, "mean_difference": -0.385, "mean_absolute_difference_as_percent_of_the_mean_size": 23.1, "mean_absolute_difference_in_changes_between_members_as_percent_of_their_mean_size": 3.3}, "BEEF-vdW against rev-vdW-DF2": {"on_each_member's_sign": {"agree": 2, "disagree": 0}, "on_each_pair's_order": {"agree": 1, "disagree": 0}, "mean_difference": 0.515, "mean_absolute_difference_as_percent_of_the_mean_size": 30.8, "mean_absolute_difference_in_changes_between_members_as_percent_of_their_mean_size": 9.8}}}, {"quantity": "the change of work function, in eV", "methods_and_checks": ["Plane-wave PAW DFT in VASP 6.6.1, at 0 K with no vibrations. rev-vdW-DF2 relaxed the structures, and r²SCAN+rVV10, optB88-vdW and BEEF-vdW are single points on those. These calculations missed our marks against measured monolayers, as their changes of work function are off by 69 to 87%, mostly too negative, and their energies are unchecked. A second, harder search of 55 random layers found a packing over 0.1 eV lower for 3 of them, by up to 0.3 eV (16%). It moved their changes of work function, which depend strongly on the packing, by about 0.14 eV (12%) on average, and by up to 1.6 eV."], "members": [{"member": "C–H* + R–CH=CH₂ → C–CH₂CH₂R*", "rev-vdW-DF2": -0.39, "r²SCAN+rVV10": -0.35, "optB88-vdW": -0.37, "BEEF-vdW": -0.38}, {"member": "C–H* + R–C≡CH → C–CH=CHR*", "rev-vdW-DF2": -0.48, "r²SCAN+rVV10": -0.43, "optB88-vdW": -0.45, "BEEF-vdW": -0.45}], "agreement": {"margin": 0.3, "all methods": {"on_each_member's_sign": {"agree": 2, "disagree": 0}, "on_each_pair's_order": {"agree": 0, "disagree": 0, "too_close_to_tell": 1}}, "r²SCAN+rVV10 against rev-vdW-DF2": {"on_each_member's_sign": {"agree": 2, "disagree": 0}, "on_each_pair's_order": {"agree": 0, "disagree": 0, "too_close_to_tell": 1}, "mean_difference": 0.045, "mean_absolute_difference_as_percent_of_the_mean_size": 10.3, "mean_absolute_difference_in_changes_between_members_as_percent_of_their_mean_size": null}, "optB88-vdW against rev-vdW-DF2": {"on_each_member's_sign": {"agree": 2, "disagree": 0}, "on_each_pair's_order": {"agree": 0, "disagree": 0, "too_close_to_tell": 1}, "mean_difference": 0.025, "mean_absolute_difference_as_percent_of_the_mean_size": 5.7, "mean_absolute_difference_in_changes_between_members_as_percent_of_their_mean_size": null}, "BEEF-vdW against rev-vdW-DF2": {"on_each_member's_sign": {"agree": 2, "disagree": 0}, "on_each_pair's_order": {"agree": 0, "disagree": 0, "too_close_to_tell": 1}, "mean_difference": 0.02, "mean_absolute_difference_as_percent_of_the_mean_size": 4.6, "mean_absolute_difference_in_changes_between_members_as_percent_of_their_mean_size": null}}}]}